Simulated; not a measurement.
{"step": "Si–H → H in one of that atom's back bonds", "site": "a dangling bond on Si, backed by three Si (a model of the Pb1 centre)", "place": "1.0 Å into the Si from interface 2, Si(001) under Si₄O₅N₂", "stack": "Si₄O₅N₂ on Si(001)", "series": ["H that leaves one passivated site, to end in a back bond (at H122, a dangling bond on Si, backed by three Si (a model of the Pb1 centre)) in a stack of Si₄O₅N₂ on Si(001), by the charge", "the step X–H → H in one of that atom's back bonds (X is the site's own atom), at the dangling bonds in a stack of Si₄O₅N₂ on Si(001)"], "model": "The clean cell has 236 atoms and is 11.5 × 11.5 Å in the plane. It repeats 18 Å of Si and 11 Å of amorphous Si₄O₅N₂, with no vacuum. In the plane the Si has r²SCAN's lattice constant (a = 5.444 Å). The film is one small, fully bonded network of about 2.4 g/cm³, which stands in for the glass. The channel's atoms with one, two and three bonds to O or N number 4, 4 and 1 at interface 1, and 4, 5 and 3 at interface 2. The cell is one of 48 networks that were annealed by switching bonds under a model of springs, with six H atoms on chosen sorts of site. The learned potential PET-MAD relaxed the lowest, and r²SCAN chose among eight for a low energy, a clean gap, a small field in the channel and a usual density. The cell was aged until 47 anneals and pushes with PET-MAD proposed nothing that r²SCAN put 0.01 eV lower. r²SCAN then relaxed its atoms and its period. A real interface has many local structures, and this is only one.", "method": "Plane-wave PAW DFT, with waves that fade out about a cutoff of 510 eV and end at 561, the one k-point (¼, ¼, ¼) and 0.01 eV of Gaussian smearing. A model of springs sketched routes for this step, with its possible partners and the sides from which they meet. PET-MAD and another learned potential followed those, and proposed 4 routes. The meta-GGA r²SCAN took a single point at each one's top, and relaxed the ends of each, with all atoms free in a fixed lattice.", "no_result": "No barrier could be calculated, as no route that was tried had both two stable ends and a converged band.", "each_route_in_r²SCAN": ["Its end relaxed to the start's bonds, or most of the way.", "Its end relaxed to the start's bonds, or most of the way.", "Its end relaxed to the start's bonds, or most of the way.", "Its end relaxed to the start's bonds, or most of the way."], "what_one_route's_ends_relaxed_to_in_r²SCAN": {"start": [{"atom": "H237", "bonds_angstrom": {"Si2": 1.471}}, {"atom": "Si2", "bonds_angstrom": {"H237": 1.471, "Si3": 2.329, "Si10": 2.331, "Si11": 2.345}, "bond_angles_degrees": [102.1, 104.4, 107.5, 109.8, 113.6, 118.0]}, {"atom": "Si10", "bonds_angstrom": {"Si4": 2.303, "Si22": 2.318, "Si19": 2.325, "Si2": 2.331}, "bond_angles_degrees": [103.6, 105.0, 105.4, 109.7, 114.6, 117.8]}], "end": [{"atom": "H237", "bonds_angstrom": {"Si2": 1.471}}, {"atom": "Si2", "bonds_angstrom": {"H237": 1.471, "Si3": 2.329, "Si10": 2.331, "Si11": 2.345}, "bond_angles_degrees": [102.2, 104.5, 107.5, 109.7, 113.6, 118.0]}, {"atom": "Si10", "bonds_angstrom": {"Si4": 2.303, "Si22": 2.318, "Si19": 2.325, "Si2": 2.331}, "bond_angles_degrees": [103.6, 105.0, 105.4, 109.7, 114.6, 117.8]}]}, "run_times": ["r²SCAN relaxation (236 atoms): 60 s on 16 vCPUs (AMD EPYC).", "r²SCAN single point with a search for lower states in the DFT code (236 atoms): 93 s on 16 vCPUs (AMD EPYC).", "sketches of the reaction's routes from a model of springs: 4 s on 2 vCPUs (AMD EPYC).", "searches for saddles and their ends with a learned potential, and not DFT (236 atoms): 11 s on one shared H100.", "r²SCAN single point, 4 runs (236 atoms): 27 to 51 s each on 16 vCPUs (AMD EPYC, Intel Xeon).", "r²SCAN relaxation of a reaction's end in the DFT code, 7 runs (236 atoms): 42 to 270 s each on 16 vCPUs (AMD EPYC, Intel Xeon).", "search of the reaction's routes with the learned potential PET-MAD (236 atoms): 557 s on 16 vCPUs (AMD EPYC)."]}